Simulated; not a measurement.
{"formula": "BaSr3Bi4O12", "space_group": "P1", "property": "Seebeck coefficient against doping and temperature", "of": {"carriers": "holes"}, "method": {"name": "Boltzmann equation at a constant relaxation time, on HSE06's bands with spin–orbit coupling, as our own script fitted them to its levels and r²SCAN's", "program": "The DFT code and BoltzTraP2 26.3.1", "known_error": "In our tests on 16 doped crystals with gaps under 1 eV in r²SCAN, it missed 66 measured coefficients by 20 μV/K in the median, and nine in ten by under 70. Our checks add no k-points between the lines that a note describes, so a value can occasionally be off by several times what they show, above all where many bands cross near an edge, as in a supercell."}, "notes": ["Each mass is that of one parabolic band with as many holes and the same conductivity or Seebeck coefficient. Those are of the holes alone, and count the undoped crystal's own among them.", "The values without an axis are for grains of all orientations side by side. In so low a symmetry the axes are the conductivity's principal ones, which are found anew at each doping and temperature.", "While one sign of carrier conducts, the coefficient depends on how the relaxation time changes with energy, and not on its length. The second set of values has scattering in proportion to the density of states, which in doped crystals missed measurements by more, nearly always falling short, and sometimes had the wrong sign.", "The highest power factor is sought among the dopings of 10¹⁷ to 10²¹ per cm³ that give the coefficient the carriers' own sign, and leave the Fermi level within 0.5 eV of the gap.", "Doping only moves the Fermi level in the static crystal's bands, which is crude at 10²¹ per cm³. Phonon drag and polarons are left out, and whether the crystal can be so doped or so heated isn't calculated."], "caution": "Some of these results are doubtful; see the notes after them.", "values": {"net_doping_per_cm3": [1e+18, 1e+19, 1e+20, 1e+21], "seebeck_coefficient_microvolt_per_K": {"300 K": [601, 403, 215, 77], "600 K": [696, 498, 303, 121], "900 K": [528, 536, 341, 147]}, "seebeck_coefficient_with_scattering_by_density_of_states_microvolt_per_K": {"300 K": [549, 351, 162, 61], "600 K": [646, 451, 259, 110], "900 K": [-199, 481, 315, 140]}, "seebeck_coefficient_by_axis_microvolt_per_K": {"best conducting": {"300 K": [577, 379, 190, 60], "600 K": [667, 469, 275, 105], "900 K": [559, 514, 320, 134]}, "second": {"300 K": [646, 448, 252, 68], "600 K": [710, 512, 312, 113], "900 K": [512, 537, 341, 139]}, "third": {"300 K": [704, 507, 320, 132], "600 K": [790, 592, 390, 165], "900 K": [483, 594, 398, 180]}}, "conductivity_over_relaxation_time_1e18_per_ohm_m_s": {"300 K": [0.03, 0.3, 3.0, 30], "600 K": [0.03, 0.3, 3.0, 29], "900 K": [0.036, 0.29, 2.9, 28]}, "conductivity_over_relaxation_time_by_axis_1e18_per_ohm_m_s": {"best conducting": {"300 K": [0.063, 0.63, 5.9, 42], "600 K": [0.05, 0.49, 4.8, 39], "900 K": [0.051, 0.43, 4.2, 37]}, "second": {"300 K": [0.022, 0.23, 2.5, 31], "600 K": [0.028, 0.28, 2.9, 29], "900 K": [0.035, 0.28, 2.8, 27]}, "third": {"300 K": [0.0048, 0.049, 0.56, 17], "600 K": [0.011, 0.12, 1.2, 19], "900 K": [0.021, 0.16, 1.6, 20]}}, "undoped_seebeck_coefficient_microvolt_per_K": {"600 K": -318, "900 K": -217}, "undoped_seebeck_coefficient_with_scattering_by_density_of_states_microvolt_per_K": {"600 K": -788, "900 K": -520}, "undoped_seebeck_coefficient_by_axis_microvolt_per_K": {"best conducting": {"600 K": -229, "900 K": -193}, "second": {"600 K": -259, "900 K": -166}, "third": {"600 K": -560, "900 K": -324}}, "undoped_conductivity_over_relaxation_time_1e18_per_ohm_m_s": {"600 K": 0.00064, "900 K": 0.027}, "undoped_conductivity_over_relaxation_time_by_axis_1e18_per_ohm_m_s": {"best conducting": {"600 K": 0.00083, "900 K": 0.033}, "second": {"600 K": 0.00063, "900 K": 0.027}, "third": {"600 K": 0.00046, "900 K": 0.02}}, "undoped_carriers_of_each_sign_per_cm3": {"600 K": 6200000000000000.0, "900 K": 2.7e+17}, "fermi_level_below_the_valence_band_top_eV": {"300 K": [-0.12, -0.06, 0.01, 0.14], "600 K": [-0.29, -0.17, -0.04, 0.13], "900 K": [-0.47, -0.3, -0.12, 0.11]}, "conductivity_mass_in_electron_masses": {"300 K": [0.93, 0.93, 0.94, 0.94], "600 K": [0.95, 0.95, 0.95, 0.97], "900 K": [0.98, 0.98, 0.98, 1.0]}, "seebeck_mass_in_electron_masses": {"300 K": [2.3, 2.3, 2.4, 2.7], "600 K": [2.4, 2.4, 2.4, 2.3], "900 K": [2.2, 2.2, 2.2, 2.0]}, "highest_power_factor_over_relaxation_time_1e10_W_per_m_K2_s": {"300 K": 19, "600 K": 45, "900 K": 62}, "doping_at_that_power_factor_per_cm3": {"300 K": 6e+20, "600 K": 6e+20, "900 K": 7e+20}, "seebeck_coefficient_at_that_power_factor_microvolt_per_K": {"300 K": 106, "600 K": 156, "900 K": 173}, "gap_of_these_bands_eV": 0.96}, "structure": {"cell": {"a": 6.004, "b": 6.134, "c": 8.571, "alpha": 89.85, "beta": 89.69, "gamma": 89.89}, "sites": [["Ba", "1a", -0.0007, 0.0023, -0.0005], ["Sr", "1a", 0.0189, 0.0865, 0.4987], ["Sr", "1a", 0.4919, 0.5795, 0.4994], ["Sr", "1a", 0.5197, 0.4894, 0.0008], ["Bi", "1a", 0.004, 0.5364, 0.7451], ["Bi", "1a", 0.0041, 0.5384, 0.2549], ["Bi", "1a", 0.5071, 0.0342, 0.7452], ["Bi", "1a", 0.5079, 0.0353, 0.2562], ["O", "1a", 0.1049, 0.5514, 0.9818], ["O", "1a", 0.1949, 0.8154, 0.6885], ["O", "1a", 0.224, 0.841, 0.3061], ["O", "1a", 0.2801, 0.3317, 0.6903], ["O", "1a", 0.3116, 0.3153, 0.31], ["O", "1a", 0.4349, 0.0763, 0.0163], ["O", "1a", 0.6103, 0.9912, 0.4926], ["O", "1a", 0.6903, 0.7443, 0.2023], ["O", "1a", 0.7165, 0.7264, 0.7978], ["O", "1a", 0.7916, 0.235, 0.2175], ["O", "1a", 0.8018, 0.2577, 0.7923], ["O", "1a", 0.9026, 0.5005, 0.5075]], "relaxed_in": "r²SCAN", "starting_structure": "a guess, made by putting other elements into another crystal's structure, and relaxing or resizing it with learned potentials"}, "ground_state": {"method": "r²SCAN", "program": "dft", "energy_above_hull_meV_per_atom": 6, "magnetic_order": "none"}, "notes_on_the_results": {"notes": ["The bands are r²SCAN's, corrected by a fit to HSE06's own levels at 37 k-points. Near the edges the fit misses a point that is left out of it by about 3 meV, on average.", "The bands have a gap of 0.96 eV, against a gap of 0.55 eV in r²SCAN with spin–orbit coupling. HSE06 was made self-consistent on a thin k-mesh, which can widen a narrow gap by about 0.05 eV.", "Within 0.3 eV of their top, the valence bands have maxima at the zone-boundary point k = (0.5, 0.5, 0) (one valley) and at the zone-boundary point k = (0.5, 0.5, 0.5) (one valley, 0.05 eV lower). Here k is in the reciprocal axes of the conventional cell. Valleys with a barrier of under 15 meV between them count as one. Where two bands cross, the interpolation can make the crossing look like a valley.", "The sums count the calculated bands' states within 1.2 eV of the band edges, with BoltzTraP2's limit on the Fermi function's argument (fd._FD_XMAX) set to 60. For the second set, our script finds the mean squared velocity at each energy in bins of 0.005 meV, on up to eight randomly shifted k-meshes.", "BoltzTraP2 interpolated the bands from 1,636 k-points that symmetry leaves distinct, and misses further points near the edges by about 1 meV. The crystal's lattice planes lie up to 8.6 Å apart, so each k-point near a band edge was put on a line of 12 across the zone, at right angles to those planes. As a check, the sums were repeated with lines of half as many, and with a Fourier series that is smoother from one line to the next, each time with other random shifts. That changes the given tables of Seebeck coefficients and conductivities by 1% or less, with a coefficient's size taken as at least 86 μV/K and at most 500.", "The undoped crystal's own electrons and holes change the coefficient by 10 μV/K or more up to 10¹⁸ per cm³ at 900 K, and the second set's often at heavier doping and lower temperature too. Those values hang on the gap, and on giving electrons and holes the same relaxation time.", "The undoped values hang on the gap, and the coefficient above all on the assumption that electrons and holes have the same relaxation time. At 600 K they hold only for a perfect crystal, since a real one's defects can outnumber so few carriers. At 300 K so few carriers cross the gap that they aren't given.", "The remaining notes are on the crystal's structure and ground state.", "At its size, the gap in r²SCAN is typically 20 to 40% too narrow, by our tests, and can be under half the real one."]}, "run_times": {"this_property": ["r²SCAN+SOC single point with band energies, 11 runs (20 atoms, 64 k-points): from 41 s (bands at 20 k-points) to 3.1 min (bands at 75 k-points) on 16 vCPUs, summing to 15 min.", "Gaussian-process model of a hybrid's correction to the bands, 3 runs: 2 to 3 s each on 4 vCPUs (AMD EPYC), summing to 8 s.", "HSE06+SOC single point with band energies, 3 runs (20 atoms, 12 k-points, light settings): from 82 s (bands at 9 k-points) to 6.7 min (bands at 12 k-points) on 32 vCPUs, summing to 9.6 min.", "r²SCAN+SOC single point with band energies, 12 runs (20 atoms, 64 k-points): from 1.8 min to 6.8 min (both of those: bands at 88 k-points) on 16 vCPUs (Intel Xeon), summing to 36 min.", "BoltzTraP2, band interpolation and Boltzmann transport, 3 runs (20 atoms, 8 bands): from 14 s (1,159 irreducible k-points) to 20 s (1,636 irreducible k-points) on 4 vCPUs (AMD EPYC), summing to 51 s.", "BoltzTraP2, band interpolation and search for valleys (20 atoms, 8 bands, 580 irreducible k-points): 5 s on 4 vCPUs (AMD EPYC).", "Together these used 19 vCPU-hours."]}}